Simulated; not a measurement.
{"formula": "Mn4Co11Ga5", "space_group": "R-3m", "property": "Bader charges", "method": {"name": "r²SCAN, with Bader's analysis of the density", "program": "our DFT code", "known_error": "In our tests on over 100 crystals, our DFT code's and VASP's mean charges of an element differed by 0.01 e in the median, and by about 0.3 e at most, in perchlorates, where our DFT code's match a calculation with all the electrons."}, "notes": ["Sites are numbered by element in the order of the structure's list, and are given only where an element's atoms differ by 0.05 e or more.", "A Bader charge is not an oxidation state: in a salt it's usually smaller, and in an alloy it also counts how the atoms share the space.", "Our own script averages the atoms' charges, and gives any maximum of the density on a bond between two like atoms of a non-metal or metalloid to those atoms.", "Electrons between the atoms, as in an electride, count as an atom's unless the density has a maximum there.", "The remaining notes are on the crystal's structure and ground state.", "r²SCAN can give a metal moments that are too large, or that the real one lacks, and can choose the wrong order."], "caution": "The crystal's structure or ground state is in some doubt; see the notes after the results.", "values": {"mean_charges_e": {"Mn": 0.53, "Co": -0.28, "Ga": 0.2}, "charges_of_unlike_sites_e": {"Co1": 0.11, "Co2": -0.33, "Co3": -0.35, "Co4": -0.39, "Co5": -0.19, "Co6": -0.36}, "mean_basin_volumes_Å3": {"Mn": 10.4, "Co": 11.9, "Ga": 11.7}}, "structure": {"cell": {"a": 4.027, "c": 49.417}, "sites": [["Mn", "6c", 0, 0, 0.2011], ["Mn", "6c", 0, 0, 0.3999], ["Co", "3a", 0, 0, 0], ["Co", "6c", 0, 0, 0.0488], ["Co", "6c", 0, 0, 0.1508], ["Co", "6c", 0, 0, 0.25], ["Co", "6c", 0, 0, 0.3488], ["Co", "6c", 0, 0, 0.4502], ["Ga", "3b", 0, 0, 0.5], ["Ga", "6c", 0, 0, 0.0996], ["Ga", "6c", 0, 0, 0.299]], "relaxed_in": "r²SCAN", "starting_structure": "a guess, made by putting other elements into another crystal's structure, and relaxing or resizing it with learned potentials"}, "ground_state": {"method": "r²SCAN", "program": "our DFT code", "energy_above_hull_meV_per_atom": 0, "magnetic_order": "antiferromagnetic", "kind_of_order_is_decided_in_this_method": false}, "notes_on_the_results": {"notes": ["The remaining notes are on the crystal's structure and ground state.", "The magnetic order is undecided, since the lowest states are too close to rank with confidence."]}, "run_times": {"this_property": ["Our DFT code, r²SCAN single point with Bader charges (40 atoms, 256 k-points, spin-polarised): 5.4 min on 16 vCPUs (AMD EPYC)."]}}